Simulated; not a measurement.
{"property": "nucleation of a metal on a surface: a small cluster, flat against heaped", "metal": "Mo", "atoms": 3, "substrate": "monolayer WS₂", "series": ["Mo clusters on monolayer WS₂, by the number of atoms", "Clusters of 3 atoms on monolayer WS₂, by the metal", "Clusters of 3 Mo atoms, by the substrate"], "slab": "It's one free-standing layer. Its cell has 48 atoms.", "method": "Plane-wave PAW DFT, with a dipole correction, a 2×2 k-mesh and 0.03 eV of Gaussian smearing, from which the energies are extrapolated to none. r²SCAN+rVV10 (cutoff 450 eV) chose the structures. PBEsol (420 eV) and rev-vdW-DF2 (420 eV) relaxed those again wherever they give a value, with no wider search. Each of these has its own lattice constant. In the DFT code each final energy had a search for lower electronic states with collinear spins, which doesn't try every magnetic order. There is no spin–orbit, zero-point or thermal term, and no vibrations were calculated. The free atom is in each method's lowest state, which needn't be the real atom's.", "search": "The learned potentials PET-MAD-S v1.6.0 and PET-OMat-S v1.0.0 (with D3) and a third one relaxed 370 random, grown and altered starts, and any that split or came within 4.3 Å of its periodic image was dropped. r²SCAN+rVV10 at 450 eV on a 1×1 k-mesh shifted off Γ began to relax 16 of their low structures, and went on with 8, of which 4 had the full settings. A potential also chose some of the relaxations' steps, but every structure here ends on DFT's own forces (at most 0.06 eV/Å, or 0.08 in the other relaxed methods). In rev-vdW-DF2 the lone adatom is a lower one, at another site or spin than the one that is printed, from a separate search for its diffusion in the same cell. The clusters had no such search, so that is left out of the agreement on the binding's sign.", "definitions": "A cluster is heaped if an atom sits on top of others, or stands over 1.2 Å above one and clearly further from the slab, so an upright one counts. Any other is called flat, and can be tilted, puckered or even three-dimensional. Either may be a saddle. One under which a bond of the slab has parted counts apart, as reacted. Reactions, alloying and defects weren't searched for. But for their difference, the energies are of the lower of flat and heaped, and a positive binding is a gain.", "known_errors": "This method missed our own marks against measurements. In r²SCAN+rVV10, dimers' binding on metals had a median error of 47% (0.09 eV; always guessing the measured median gives 34%), too strong in 6 of 14, with the right sign in 10 of 11 changes over 0.1 eV. Lone atoms' binding, nearly all on metals, had a median error of 26% (0.53 eV; always guessing the measured median gives 15%), too strong in 21 of 26, with the right sign in 48 of 62 changes over 0.1 eV. Whether the flat cluster of six is the lower gave the observed wetting in 50 of 59 pairs, and wrongly said 'wets' in 9 and 'does not wet' in 0, while guessing that metals alone are wetted gets 50. No nitride, silica or passivated face was among these. A search of twice the effort from another seed, on 25 random pairs of this sort, ended over 0.1 eV lower for 8 of 129 structures and as much higher for 1 (by at most 1.2 eV, or 11% of that one's binding against free atoms). It found 6 forms that the first hadn't, and missed 3. With a denser mesh (and a metal one layer thicker) or a wider sheet, the binding per atom of 12 clusters of four against free atoms moved by at most 0.09 eV (2%). Heaped less flat moved by at most 0.11 eV (10% of its mean size), but for one case whose new search missed the lowest heap, by 2.0 eV.", "note": "Its flat form's atoms differ in height by 1.0 Å, so that form isn't a level layer.", "energies_eV": {"heaped less flat, for the whole cluster (positive if flat is lower)": {"r²SCAN+rVV10": -0.02, "PBEsol": 0.1, "rev-vdW-DF2": -0.04}, "binding per atom, against lone adatoms": {"r²SCAN+rVV10": 1.49}, "binding of the last atom, against a lone adatom": {"r²SCAN+rVV10": 2.29}, "energy per atom over the bulk metal": {"r²SCAN+rVV10": 3.68, "PBEsol": 3.62, "rev-vdW-DF2": 3.5}, "binding per atom, against free atoms": {"r²SCAN+rVV10": 2.3, "PBEsol": 3.5, "rev-vdW-DF2": 3.26}}, "agreement_on_the_sign": {"heaped less flat, for the whole cluster (positive if flat is lower)": "too close to tell, as a value is within 0.05 eV of zero", "binding per atom, against lone adatoms": "all 2 methods agree"}, "structures_in_r²SCAN+rVV10": {"surface_cell_ang": [[12.68, 0.0], [6.34, 10.98]], "flat": {"shape": "planar", "raised_atoms": 0, "distances_between_neighbours_ang": [2.07, 2.45, 2.55], "each_atom's_nearest_in_the_slab_ang": ["S 2.49", "S 2.47, S 2.83", "S 2.31, S 2.31, S 2.43"], "heights_over_the_clean_slab's_highest_atom_but_H_ang": [2.41, 2.12, 1.42], "largest_move_of_a_slab_atom_but_H_ang": 0.19, "bader_charge_e": 1.26, "atoms'_Hirshfeld_moments_muB": [-0.1, 0.5, 1.0], "moment_of_the_cell_muB": 2.0, "highest_filled_and_lowest_empty_level_on_the_mesh_from_the_vacuum_eV": [-4.3, -3.87], "binding_within_the_cluster_lifted_off_and_frozen_eV": 3.96, "binding_of_that_frozen_cluster_to_the_slab_eV": 2.92, "distance_to_its_periodic_image_ang": 10.4, "atoms_from_its_middle_ang": ["Mo -1.13 0.33 0.43", "Mo 0.80 1.04 0.14", "Mo 0.33 -1.37 -0.56"], "nearest_slab_atoms_ang": ["S 2.03 -0.52 -1.88", "S -1.40 -0.57 -1.88", "S 0.33 -3.36 -1.95", "S 0.34 2.18 -2.00", "W 0.35 -1.48 -3.52"]}, "heaped": {"shape": "planar", "raised_atoms": 1, "distances_between_neighbours_ang": [2.07, 2.37, 2.45], "each_atom's_nearest_in_the_slab_ang": ["S 4.03", "S 2.36, S 2.45, S 2.45", "S 2.61"], "heights_over_the_clean_slab's_highest_atom_but_H_ang": [3.87, 1.55, 2.65], "largest_move_of_a_slab_atom_but_H_ang": 0.12, "bader_charge_e": 0.84, "atoms'_Hirshfeld_moments_muB": [0.8, -1.1, -0.9], "moment_of_the_cell_muB": -2.0, "highest_filled_and_lowest_empty_level_on_the_mesh_from_the_vacuum_eV": [-4.15, -3.67], "binding_within_the_cluster_lifted_off_and_frozen_eV": 4.06, "binding_of_that_frozen_cluster_to_the_slab_eV": 2.86, "distance_to_its_periodic_image_ang": 10.9, "atoms_from_its_middle_ang": ["Mo 0.00 0.39 1.18", "Mo 0.01 0.90 -1.14", "Mo 0.00 -1.29 -0.04"], "nearest_slab_atoms_ang": ["S 0.01 -0.93 -2.63", "S -1.61 1.94 -2.65", "S 1.62 1.94 -2.65", "W 0.01 0.99 -4.25"]}}, "lone_adatom": {"binding_against_the_free_atom_eV": {"r²SCAN+rVV10": 0.81}, "in_r²SCAN+rVV10": {"each_atom's_nearest_in_the_slab_ang": ["S 2.65, S 2.65, S 2.65"], "heights_over_the_clean_slab's_highest_atom_but_H_ang": [1.92], "largest_move_of_a_slab_atom_but_H_ang": 0.04, "bader_charge_e": 0.49, "atoms'_Hirshfeld_moments_muB": [4.8], "moment_of_the_cell_muB": 6.0, "highest_filled_and_lowest_empty_level_on_the_mesh_from_the_vacuum_eV": [-4.34, -3.68]}}, "free_atom's_unpaired_electrons": {"r²SCAN+rVV10": 6.0, "PBEsol": 6.0, "rev-vdW-DF2": 6.0, "HSE06+D3(BJ)": 6.0}, "bulk_metal_cohesive_energy_eV": {"r²SCAN+rVV10": 5.99, "PBEsol": 7.12, "rev-vdW-DF2": 6.76}, "clean_slab_in_r²SCAN+rVV10": {"band_edges_from_the_vacuum_on_a_3x3_mesh_through_Gamma_eV": [-5.95, -3.98]}, "other_runs": "Those of the lone adatom, the clean slab and the other references are in this pair's record of two atoms, and each smaller cluster's in its own.", "run_times": ["relaxations with a learned potential, and not DFT, 4 runs (51 atoms): 1 to 13 s each on one shared H100.", "search for a cluster's structures on the learned potential PET-MAD-S v1.6.0 (51 atoms): 189 s on 8 vCPUs (Intel Xeon).", "search for a cluster's structures on the learned potential PET-OMat-S v1.0.0 (51 atoms): 186 s on 8 vCPUs (Intel Xeon).", "r²SCAN+rVV10 points of a first look at a cluster, in the DFT code, 7 runs (51 atoms): 178 to 559 s each on 8 vCPUs (AMD EPYC, Intel Xeon).", "r²SCAN+rVV10 points of a first look at a cluster (first steps chosen on PET-MAD-S v1.6.0, corrected to them), in the DFT code, 5 runs (51 atoms): 155 to 579 s each on 8 vCPUs (AMD EPYC, Intel Xeon).", "r²SCAN+rVV10 points of a first look at a cluster (first steps chosen on PET-OMat-S v1.0.0, corrected to them), in the DFT code, 4 runs (51 atoms): 128 to 1,886 s each on 8 vCPUs (AMD EPYC, Intel Xeon).", "r²SCAN+rVV10 points that relax a cluster (first steps chosen on PET-OMat-S v1.0.0, corrected to them), in the DFT code, 3 runs (51 atoms): 75 to 594 s each on 8 vCPUs (AMD EPYC, Intel Xeon).", "r²SCAN+rVV10 points that relax a cluster, in the DFT code, 3 runs (51 atoms): 223 to 579 s each on 8 vCPUs (AMD EPYC, Intel Xeon).", "r²SCAN+rVV10 points that relax a cluster (first steps chosen on PET-MAD-S v1.6.0, corrected to them), in the DFT code, 2 runs (51 atoms): 167 to 450 s each on 8 vCPUs (AMD EPYC, Intel Xeon).", "r²SCAN+rVV10 points that relax a cluster, with the search for lower states, in the DFT code, 2 runs (51 atoms): 779 to 853 s each on 16 vCPUs (AMD EPYC 9755, Intel Xeon).", "r²SCAN+rVV10 points that relax a cluster, with the search for lower states (first steps chosen on PET-OMat-S v1.0.0, corrected to them), in the DFT code (51 atoms): 747 s on 16 vCPUs (Intel Xeon).", "r²SCAN+rVV10 points that relax a cluster, with the search for lower states (first steps chosen on PET-MAD-S v1.6.0, corrected to them), in the DFT code (51 atoms): 534 s on 16 vCPUs (Intel Xeon).", "PBEsol points that relax a cluster, with the search for lower states, in the DFT code, 2 runs (51 atoms): 282 to 349 s each on 16 vCPUs (Intel Xeon).", "rev-vdW-DF2 points that relax a cluster, with the search for lower states, in the DFT code, 2 runs (51 atoms): 286 to 425 s each on 16 vCPUs (AMD EPYC 9755, Intel Xeon).", "r²SCAN+rVV10 single points of a cluster lifted off its slab, with the search for lower states, in the DFT code, 2 runs (3 atoms): 100 to 264 s each on 8 vCPUs (AMD EPYC, Intel Xeon)."]}